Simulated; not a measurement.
{"formula": "Fr2KSbI6", "space_group": "Fm-3m", "property": "effective masses", "method": {"name": "r²SCAN+rVV10 without spin–orbit coupling or phonons, as the bare bands' conductivity masses, averaged over each edge's carriers at 300 K", "program": "The DFT code and BoltzTraP2 26.3.1"}, "notes": ["The distance to the next band is the least at one k-point, among the states within 0.1 eV of the edge.", "Spin–orbit coupling on its heavy atoms can change the masses markedly.", "The remaining notes are on the crystal's structure and ground state.", "Nearly all the compounds of Fr from which the hull is built are copies of like elements' compounds, so a missing competing phase is likelier than usual.", "The gap of a halide in r²SCAN+rVV10 is typically 25 to 35% too narrow, by our tests.", "With spin–orbit coupling a gap in r²SCAN+rVV10 is usually too narrow, so it needn't be nearer the real one than the gap without."], "caution": "Some of these results are doubtful; see the notes after them.", "values": {"electron_mass_mₑ": 0.44, "electron_density_of_states_mass_mₑ": 1.1, "effective_density_of_conduction_states_at_300_K_per_cm3": 2.8e+19, "conduction_bottom_at": "L", "distance_to_the_next_conduction_band_eV": 0.61, "hole_mass_mₑ": 3.2, "hole_density_of_states_mass_mₑ": 13, "effective_density_of_valence_states_at_300_K_per_cm3": 1.2e+21, "valence_top_at": "W", "distance_to_the_next_valence_band_eV": 0.2}, "structure": {"cell": {"a": 12.518}, "sites": [["Fr", "8c", 0.25, 0.25, 0.25], ["K", "4a", 0, 0, 0], ["Sb", "4b", 0.5, 0.5, 0.5], ["I", "24e", 0.2611, 0, 0]], "relaxed_in": "r²SCAN+rVV10", "starting_structure": "a guess, made by putting other elements into another crystal's structure, with its cell estimated from like compounds, by learned potentials and a fit to DFT's volumes"}, "ground_state": {"method": "r²SCAN+rVV10", "program": "dft", "energy_above_hull_meV_per_atom": 59, "magnetic_order": "none"}, "notes_on_the_results": {"notes": ["With spin–orbit coupling the valence top is at L, so the holes' masses may differ from these."], "on_the_method": {"known_error": "We have no test on bands as narrow as its holes', whose masses depend strongly on the functional, and whose real carriers often hop as small polarons, while in our tests the electrons' masses of 12 semiconductors were 8% off HSE06's."}}, "run_times": {"this_property": ["r²SCAN+rVV10 single point with band energies, 2 runs (10 atoms, 3×3×3 k-mesh): 50 s (bands at 10 k-points) and 80 s (bands at 22 k-points) on 4 vCPUs (Intel Xeon).", "r²SCAN+rVV10 single point with band energies, 4 runs (10 atoms, 3×3×3 k-mesh): from 33 s (bands at 69 k-points) to 2.0 min (bands at 320 k-points) on 16 vCPUs (Intel Xeon), summing to 4.6 min.", "BoltzTraP2, band interpolation and Boltzmann transport (10 atoms, 5 bands, 226 irreducible k-points): 7 s on 4 vCPUs (AMD EPYC).", "Together these used 82 vCPU-minutes."]}}